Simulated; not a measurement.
{"series": "On bare rutile SnO₂(110), MF₄ hands one F to one Sn atom, while the rest of it bonds to an O atom", "what_changes": "the central atom M", "about": "These values are gathered from the members' own records, and the series may have further members that aren't given here. A pair of members is compared in the methods that have both. The methods disagree on it if two put it in opposite orders, each by more than any stated margin, and it's otherwise too close to tell if one is within that margin. Signs are counted likewise. A percentage is null where the mean size is within the margin. Agreement between methods doesn't show that they're right.", "quantities": [{"quantity": "the barrier from the lowest earlier minimum on the surface to the saddle, in eV", "methods_and_checks": ["A model of a step in thermal atomic layer etching. Materials and reagents are varied systematically, so this pair needn't be a known or workable etch. A star marks what is bound to the surface. Each gas is the one written molecule, though some would condense or form dimers, as those of Al and Ga do strongly. Plane-wave PAW DFT on slabs in the DFT code, with no zero-point terms. A learned potential proposed the structures, r²SCAN+rVV10 converged them, and any other method is a single point on those. This sort of step hasn't been checked against measurements on surfaces. RPBE has no dispersion term, so can put a state that dispersion binds, as it does a large adsorbed molecule, far too high. The methods' agreement is therefore also counted without it. A search with twice the effort and another seed led DFT to a highest saddle or a product over 0.1 eV lower in 8 of 28 repeated cases (by up to 1.19 eV), and to another sort of outcome in 3. On bare oxides alone, it found a lower one in 4 of 7. Products in which the halogen has also taken the site of one of the surface's O weren't sought, so the series leave out the few that turned up. "], "members": [{"member": "C", "note": "O* + CF₄ → O–CF₃* + F*. C goes to a bridging O that isn't bonded to that Sn atom. Its own record lists a doubt.", "r²SCAN+rVV10": 1.83, "HSE06-D3(BJ)": 2.09, "rev-vdW-DF2": 1.79, "RPBE": 1.92, "ωB97M-V": 1.98}, {"member": "S", "note": "O* + SF₄ → O–SF₃* + F*. S goes to a bridging O that isn't bonded to that Sn atom. A path with no barrier was found."}, {"member": "Si", "note": "O* + SiF₄ → O–SiF₃* + F*. Si goes to a bridging O that isn't bonded to that Sn atom. The Si–O bond forms before the path's start. Any barrier on the way into that adduct is unknown. Its own record lists a doubt.", "r²SCAN+rVV10": 0.01, "HSE06-D3(BJ)": 0.0, "rev-vdW-DF2": 0.0, "RPBE": 0.0, "ωB97M-V": 0.0}, {"member": "Ti", "note": "O* + TiF₄ → O–TiF₃* + F*. Ti goes to a bridging O that isn't bonded to that Sn atom. The Ti–O bond is already made at the path's start, and its forming may have a barrier. Its path's highest saddle is another motion's."}], "agreement": {"margin": 0.03, "all methods but RPBE": {"on_each_member's_sign": {"agree": 1, "disagree": 0, "too_close_to_tell": 1}, "on_each_pair's_order": {"agree": 1, "disagree": 0}}, "all methods": {"on_each_member's_sign": {"agree": 1, "disagree": 0, "too_close_to_tell": 1}, "on_each_pair's_order": {"agree": 1, "disagree": 0}}, "HSE06-D3(BJ) against r²SCAN+rVV10": {"on_each_member's_sign": {"agree": 1, "disagree": 0, "too_close_to_tell": 1}, "on_each_pair's_order": {"agree": 1, "disagree": 0}, "mean_difference": 0.125, "mean_absolute_difference_as_percent_of_the_mean_size": 14.7, "mean_absolute_difference_in_changes_between_members_as_percent_of_their_mean_size": 14.8}, "rev-vdW-DF2 against r²SCAN+rVV10": {"on_each_member's_sign": {"agree": 1, "disagree": 0, "too_close_to_tell": 1}, "on_each_pair's_order": {"agree": 1, "disagree": 0}, "mean_difference": -0.025, "mean_absolute_difference_as_percent_of_the_mean_size": 2.7, "mean_absolute_difference_in_changes_between_members_as_percent_of_their_mean_size": 1.6}, "ωB97M-V against r²SCAN+rVV10": {"on_each_member's_sign": {"agree": 1, "disagree": 0, "too_close_to_tell": 1}, "on_each_pair's_order": {"agree": 1, "disagree": 0}, "mean_difference": 0.07, "mean_absolute_difference_as_percent_of_the_mean_size": 8.7, "mean_absolute_difference_in_changes_between_members_as_percent_of_their_mean_size": 8.8}, "RPBE against r²SCAN+rVV10": {"on_each_member's_sign": {"agree": 1, "disagree": 0, "too_close_to_tell": 1}, "on_each_pair's_order": {"agree": 1, "disagree": 0}, "mean_difference": 0.04, "mean_absolute_difference_as_percent_of_the_mean_size": 5.4, "mean_absolute_difference_in_changes_between_members_as_percent_of_their_mean_size": 5.5}}}, {"quantity": "the largest rise on the whole way from the reactants to the products, any desorption included, in eV", "methods_and_checks": ["A model of a step in thermal atomic layer etching. Materials and reagents are varied systematically, so this pair needn't be a known or workable etch. A star marks what is bound to the surface. Each gas is the one written molecule, though some would condense or form dimers, as those of Al and Ga do strongly. Plane-wave PAW DFT on slabs in the DFT code, with no zero-point terms. A learned potential proposed the structures, r²SCAN+rVV10 converged them, and any other method is a single point on those. This sort of step hasn't been checked against measurements on surfaces. RPBE has no dispersion term, so can put a state that dispersion binds, as it does a large adsorbed molecule, far too high. The methods' agreement is therefore also counted without it. A search with twice the effort and another seed led DFT to a highest saddle or a product over 0.1 eV lower in 8 of 28 repeated cases (by up to 1.19 eV), and to another sort of outcome in 3. On bare oxides alone, it found a lower one in 4 of 7. Products in which the halogen has also taken the site of one of the surface's O weren't sought, so the series leave out the few that turned up. "], "members": [{"member": "C", "note": "O* + CF₄ → O–CF₃* + F*. C goes to a bridging O that isn't bonded to that Sn atom. Its own record lists a doubt.", "r²SCAN+rVV10": 1.83, "HSE06-D3(BJ)": 2.09, "rev-vdW-DF2": 1.79, "RPBE": 2.15, "ωB97M-V": 1.98}, {"member": "S", "note": "O* + SF₄ → O–SF₃* + F*. S goes to a bridging O that isn't bonded to that Sn atom. No saddle was found on its path. Its own record lists a doubt.", "r²SCAN+rVV10": 0.0}, {"member": "Si", "note": "O* + SiF₄ → O–SiF₃* + F*. Si goes to a bridging O that isn't bonded to that Sn atom. The Si–O bond forms before the path's start. Any barrier on the way into that adduct is unknown. Its own record lists a doubt.", "r²SCAN+rVV10": 0.01, "HSE06-D3(BJ)": 0.0, "rev-vdW-DF2": 0.0, "RPBE": 0.25, "ωB97M-V": 0.0}, {"member": "Ti", "note": "O* + TiF₄ → O–TiF₃* + F*. Ti goes to a bridging O that isn't bonded to that Sn atom. The Ti–O bond is already made at the path's start, and its forming may have a barrier. Its path's highest saddle is another motion's."}], "agreement": {"margin": 0.03, "all methods but RPBE": {"on_each_member's_sign": {"agree": 1, "disagree": 0, "too_close_to_tell": 1}, "on_each_pair's_order": {"agree": 1, "disagree": 0}}, "all methods": {"on_each_member's_sign": {"agree": 1, "disagree": 0, "too_close_to_tell": 1}, "on_each_pair's_order": {"agree": 1, "disagree": 0}}, "HSE06-D3(BJ) against r²SCAN+rVV10": {"on_each_member's_sign": {"agree": 1, "disagree": 0, "too_close_to_tell": 1}, "on_each_pair's_order": {"agree": 1, "disagree": 0}, "mean_difference": 0.125, "mean_absolute_difference_as_percent_of_the_mean_size": 14.7, "mean_absolute_difference_in_changes_between_members_as_percent_of_their_mean_size": 14.8}, "rev-vdW-DF2 against r²SCAN+rVV10": {"on_each_member's_sign": {"agree": 1, "disagree": 0, "too_close_to_tell": 1}, "on_each_pair's_order": {"agree": 1, "disagree": 0}, "mean_difference": -0.025, "mean_absolute_difference_as_percent_of_the_mean_size": 2.7, "mean_absolute_difference_in_changes_between_members_as_percent_of_their_mean_size": 1.6}, "ωB97M-V against r²SCAN+rVV10": {"on_each_member's_sign": {"agree": 1, "disagree": 0, "too_close_to_tell": 1}, "on_each_pair's_order": {"agree": 1, "disagree": 0}, "mean_difference": 0.07, "mean_absolute_difference_as_percent_of_the_mean_size": 8.7, "mean_absolute_difference_in_changes_between_members_as_percent_of_their_mean_size": 8.8}, "RPBE against r²SCAN+rVV10": {"on_each_member's_sign": {"agree": 1, "disagree": 0, "too_close_to_tell": 1}, "on_each_pair's_order": {"agree": 1, "disagree": 0}, "mean_difference": 0.28, "mean_absolute_difference_as_percent_of_the_mean_size": 30.4, "mean_absolute_difference_in_changes_between_members_as_percent_of_their_mean_size": 4.4}}}, {"quantity": "the saddle's energy from the gas, in eV", "methods_and_checks": ["A model of a step in thermal atomic layer etching. Materials and reagents are varied systematically, so this pair needn't be a known or workable etch. A star marks what is bound to the surface. Each gas is the one written molecule, though some would condense or form dimers, as those of Al and Ga do strongly. Plane-wave PAW DFT on slabs in the DFT code, with no zero-point terms. A learned potential proposed the structures, r²SCAN+rVV10 converged them, and any other method is a single point on those. This sort of step hasn't been checked against measurements on surfaces. RPBE has no dispersion term, so can put a state that dispersion binds, as it does a large adsorbed molecule, far too high. The methods' agreement is therefore also counted without it. A search with twice the effort and another seed led DFT to a highest saddle or a product over 0.1 eV lower in 8 of 28 repeated cases (by up to 1.19 eV), and to another sort of outcome in 3. On bare oxides alone, it found a lower one in 4 of 7. Products in which the halogen has also taken the site of one of the surface's O weren't sought, so the series leave out the few that turned up. "], "members": [{"member": "C", "note": "O* + CF₄ → O–CF₃* + F*. C goes to a bridging O that isn't bonded to that Sn atom. Its own record lists a doubt.", "r²SCAN+rVV10": 1.36, "HSE06-D3(BJ)": 1.78, "rev-vdW-DF2": 1.51, "RPBE": 2.15, "ωB97M-V": 1.5}, {"member": "S", "note": "O* + SF₄ → O–SF₃* + F*. S goes to a bridging O that isn't bonded to that Sn atom. A path with no barrier was found."}, {"member": "Si", "note": "O* + SiF₄ → O–SiF₃* + F*. Si goes to a bridging O that isn't bonded to that Sn atom. The Si–O bond forms before the path's start. Any barrier on the way into that adduct is unknown. Its own record lists a doubt.", "r²SCAN+rVV10": -0.97, "HSE06-D3(BJ)": -0.89, "rev-vdW-DF2": -0.6, "RPBE": 0.24, "ωB97M-V": -1.0}, {"member": "Ti", "note": "O* + TiF₄ → O–TiF₃* + F*. Ti goes to a bridging O that isn't bonded to that Sn atom. The Ti–O bond is already made at the path's start, and its forming may have a barrier. Its path's highest saddle is another motion's."}], "agreement": {"margin": 0.03, "all methods but RPBE": {"on_each_member's_sign": {"agree": 2, "disagree": 0}, "on_each_pair's_order": {"agree": 1, "disagree": 0}}, "all methods": {"on_each_member's_sign": {"agree": 1, "disagree": 1}, "on_each_pair's_order": {"agree": 1, "disagree": 0}}, "HSE06-D3(BJ) against r²SCAN+rVV10": {"on_each_member's_sign": {"agree": 2, "disagree": 0}, "on_each_pair's_order": {"agree": 1, "disagree": 0}, "mean_difference": 0.25, "mean_absolute_difference_as_percent_of_the_mean_size": 21.5, "mean_absolute_difference_in_changes_between_members_as_percent_of_their_mean_size": 14.6}, "rev-vdW-DF2 against r²SCAN+rVV10": {"on_each_member's_sign": {"agree": 2, "disagree": 0}, "on_each_pair's_order": {"agree": 1, "disagree": 0}, "mean_difference": 0.26, "mean_absolute_difference_as_percent_of_the_mean_size": 22.3, "mean_absolute_difference_in_changes_between_members_as_percent_of_their_mean_size": 9.4}, "ωB97M-V against r²SCAN+rVV10": {"on_each_member's_sign": {"agree": 2, "disagree": 0}, "on_each_pair's_order": {"agree": 1, "disagree": 0}, "mean_difference": 0.055, "mean_absolute_difference_as_percent_of_the_mean_size": 7.3, "mean_absolute_difference_in_changes_between_members_as_percent_of_their_mean_size": 7.3}, "RPBE against r²SCAN+rVV10": {"on_each_member's_sign": {"agree": 1, "disagree": 1}, "on_each_pair's_order": {"agree": 1, "disagree": 0}, "mean_difference": 1.0, "mean_absolute_difference_as_percent_of_the_mean_size": 85.8, "mean_absolute_difference_in_changes_between_members_as_percent_of_their_mean_size": 18.0}}}, {"quantity": "the adsorption energy, in eV", "methods_and_checks": ["A model of a step in thermal atomic layer etching. Materials and reagents are varied systematically, so this pair needn't be a known or workable etch. A star marks what is bound to the surface. Each gas is the one written molecule, though some would condense or form dimers, as those of Al and Ga do strongly. Plane-wave PAW DFT on slabs in the DFT code, with no zero-point terms. A learned potential proposed the structures, r²SCAN+rVV10 converged them, and any other method is a single point on those. This sort of step hasn't been checked against measurements on surfaces. RPBE has no dispersion term, so can put a state that dispersion binds, as it does a large adsorbed molecule, far too high. The methods' agreement is therefore also counted without it. A search with twice the effort and another seed led DFT to a highest saddle or a product over 0.1 eV lower in 8 of 28 repeated cases (by up to 1.19 eV), and to another sort of outcome in 3. On bare oxides alone, it found a lower one in 4 of 7. Products in which the halogen has also taken the site of one of the surface's O weren't sought, so the series leave out the few that turned up. "], "members": [{"member": "C", "note": "O* + CF₄ → O–CF₃* + F*. Its own record lists a doubt.", "r²SCAN+rVV10": -0.47, "HSE06-D3(BJ)": -0.32, "rev-vdW-DF2": -0.28, "RPBE": 0.23, "ωB97M-V": -0.48}, {"member": "Si", "note": "O* + SiF₄ → O–SiF₃* + F*. The gas is bound as an adduct, by its Si to the surface's O. Its own record lists a doubt.", "r²SCAN+rVV10": -0.98, "HSE06-D3(BJ)": -0.9, "rev-vdW-DF2": -0.6, "RPBE": 0.25, "ωB97M-V": -1.0}, {"member": "Ti", "note": "O* + TiF₄ → O–TiF₃* + F*. The gas is bound as an adduct, by its Ti to the surface's O. A ligand has all but passed to the surface. Its own record lists a doubt.", "r²SCAN+rVV10": -2.21, "HSE06-D3(BJ)": -2.2, "rev-vdW-DF2": -1.7, "RPBE": -0.87, "ωB97M-V": -2.25}], "agreement": {"margin": 0.03, "all methods but RPBE": {"on_each_member's_sign": {"agree": 3, "disagree": 0}, "on_each_pair's_order": {"agree": 3, "disagree": 0}}, "all methods": {"on_each_member's_sign": {"agree": 1, "disagree": 2}, "on_each_pair's_order": {"agree": 2, "disagree": 0, "too_close_to_tell": 1}}, "HSE06-D3(BJ) against r²SCAN+rVV10": {"on_each_member's_sign": {"agree": 3, "disagree": 0}, "on_each_pair's_order": {"agree": 3, "disagree": 0}, "mean_difference": 0.08, "mean_absolute_difference_as_percent_of_the_mean_size": 6.6, "mean_absolute_difference_in_changes_between_members_as_percent_of_their_mean_size": 8.0}, "rev-vdW-DF2 against r²SCAN+rVV10": {"on_each_member's_sign": {"agree": 3, "disagree": 0}, "on_each_pair's_order": {"agree": 3, "disagree": 0}, "mean_difference": 0.36, "mean_absolute_difference_as_percent_of_the_mean_size": 29.5, "mean_absolute_difference_in_changes_between_members_as_percent_of_their_mean_size": 18.4}, "ωB97M-V against r²SCAN+rVV10": {"on_each_member's_sign": {"agree": 3, "disagree": 0}, "on_each_pair's_order": {"agree": 3, "disagree": 0}, "mean_difference": -0.0233, "mean_absolute_difference_as_percent_of_the_mean_size": 1.9, "mean_absolute_difference_in_changes_between_members_as_percent_of_their_mean_size": 1.7}, "RPBE against r²SCAN+rVV10": {"on_each_member's_sign": {"agree": 1, "disagree": 2}, "on_each_pair's_order": {"agree": 2, "disagree": 0, "too_close_to_tell": 1}, "mean_difference": 1.09, "mean_absolute_difference_as_percent_of_the_mean_size": 89.3, "mean_absolute_difference_in_changes_between_members_as_percent_of_their_mean_size": 36.8}}}, {"quantity": "the reaction energy, in eV", "methods_and_checks": ["A model of a step in thermal atomic layer etching. Materials and reagents are varied systematically, so this pair needn't be a known or workable etch. A star marks what is bound to the surface. Each gas is the one written molecule, though some would condense or form dimers, as those of Al and Ga do strongly. Plane-wave PAW DFT on slabs in the DFT code, with no zero-point terms. A learned potential proposed the structures, r²SCAN+rVV10 converged them, and any other method is a single point on those. This sort of step hasn't been checked against measurements on surfaces. RPBE has no dispersion term, so can put a state that dispersion binds, as it does a large adsorbed molecule, far too high. The methods' agreement is therefore also counted without it. A search with twice the effort and another seed led DFT to a highest saddle or a product over 0.1 eV lower in 8 of 28 repeated cases (by up to 1.19 eV), and to another sort of outcome in 3. On bare oxides alone, it found a lower one in 4 of 7. Products in which the halogen has also taken the site of one of the surface's O weren't sought, so the series leave out the few that turned up. "], "members": [{"member": "C", "note": "O* + CF₄ → O–CF₃* + F*. Its own record lists a doubt.", "r²SCAN+rVV10": -2.07, "HSE06-D3(BJ)": -1.91, "rev-vdW-DF2": -1.66, "RPBE": -0.9, "ωB97M-V": -2.14}, {"member": "S", "note": "O* + SF₄ → O–SF₃* + F*. It's to the product of this one path. Its own record lists a doubt.", "r²SCAN+rVV10": -2.1, "HSE06-D3(BJ)": -1.98, "rev-vdW-DF2": -1.71, "RPBE": -0.91, "ωB97M-V": -2.11}, {"member": "Si", "note": "O* + SiF₄ → O–SiF₃* + F*. It's to the lowest product that was found, and not the path's own. Its own record lists a doubt. r²SCAN+rVV10 chose that product, and in RPBE the path's own is lower.", "r²SCAN+rVV10": -1.93, "HSE06-D3(BJ)": -1.87, "rev-vdW-DF2": -1.45, "ωB97M-V": -2.02}, {"member": "Ti", "note": "O* + TiF₄ → O–TiF₃* + F*. Its own record lists a doubt.", "r²SCAN+rVV10": -2.15, "HSE06-D3(BJ)": -2.13, "rev-vdW-DF2": -1.57, "RPBE": -0.66, "ωB97M-V": -2.21}]}]}